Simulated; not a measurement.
{"formula": "Cs4PaO2(CO3)3", "space_group": "C2/c", "property": "phonon spectrum", "method": {"name": "harmonic phonons by finite displacements in r²SCAN", "program": "The DFT code for the forces and phonopy 4.13 for the interpolation, with our own scripts for the force constants and sums", "known_error": "In our tests of r²SCAN on magnetic insulators, mostly with a U, the highest optical frequency at Γ, without any longitudinal shift, was typically 1% from the measured one and at worst 35% (17 crystals), and the entropy, which lacks the spins' part, up to 22% too low (4)."}, "notes": ["The force constants are from frozen waves at 6 distinct wavevectors, on a superlattice that is at least 15 Å across. The softest waves were calculated again with more k-points.", "The sums over the modes are given whether or not the crystal survives to each temperature, and leave out anharmonicity, thermal expansion and the spins' part.", "An instability between the calculated wavevectors could be missed, as could a weak one to a uniform strain.", "The Debye temperature is that of a Debye spectrum with the same mean frequency, and can lie far from the usual one, which rests on the sound waves.", "The dispersion's lines are in the reciprocal axes of the conventional cell, and run from Γ up to the wave that doubles the primitive cell. A point with * is interpolated, which is least sure for the lowest branches, and can make a real mode imaginary. Without the LO–TO splitting, its longitudinal modes may be too low at ζ = 0, and any interpolated point is less sure. Only the lowest and the highest modes are listed, and … stands for the rest.", "Wavevectors q are in the reciprocal axes of the conventional cell.", "The vibrations are calculated without spin–orbit coupling, which can shift them with such heavy atoms.", "The remaining notes are on the crystal's structure and ground state.", "Few compounds of Pa have been made, so a missing competing phase is likelier than usual.", "The ground state's two gaps alone don't show whether spin–orbit coupling has inverted the bands.", "By the formula's charges, its anions' p bands have holes, which r²SCAN tends to spread too far. A real crystal would probably trap those, on single anions or between two, and so have a wider gap.", "r²SCAN can choose the wrong magnetic order, or give one to a crystal that really has none."], "caution": "Some of these results are doubtful; see the notes after them.", "values": {"has_imaginary_modes": false, "highest_frequency_cm-1": 1519, "optical_frequencies_at_gamma_cm-1": [29, 35, 36, 36, 38, 42, 45, 47, 50, 50, 52, 53, 54, 58, 62, 63, 63, 66, 67, 69, 69, 73, 76, 77, 77, 81, 84, 87, 88, 89, 90, 95, 96, 103, 105, 111, 114, 118, 119, 121, 128, 133, 142, 146, 146, 147, 150, 165, 167, 175, 177, 183, 184, 187, 188, 191, 192, 202, 202, 214, 219, 220, 223, 224, 225, 227, 230, 237, 240, 245, 245, 630, 639, 656, 657, 659, 659, 665, 666, 673, 674, 679, 681, 681, 684, 713, 714, 842, 842, 847, 847, 849, 850, 1011, 1017, 1019, 1024, 1036, 1041, 1288, 1293, 1295, 1305, 1312, 1319, 1487, 1494, 1494, 1500, 1511, 1515], "frequencies_at_zone_boundary_cm-1": {"q = (0, 0, 1/2)": [18, 18, 21, 21, 33, 33, 37, 37, 42, 42, 48, 48, 51, 51, 55, 55, 57, 57, 64, 64, 66, 66, 68, 68, 76, 76, 77, 77, 84, 84, 87, 87, 89, 89, 95, 95, 103, 103, 113, 113, 118, 118, 127, 127, 138, 138, 146, 146, 148, 148, 167, 167, 177, 177, 182, 182, 189, 189, 190, 190, 202, 202, 216, 216, 221, 221, 224, 224, 230, 230, 238, 238, 245, 245, 634, 634, 657, 657, 659, 659, 666, 666, 674, 674, 680, 680, 683, 683, 714, 714, 842, 842, 847, 847, 850, 850, 1013, 1013, 1023, 1023, 1038, 1038, 1289, 1289, 1301, 1301, 1315, 1315, 1489, 1489, 1498, 1498, 1513, 1513], "q = (1/2, 1/2, 0)": [26, 27, 33, 36, 37, 38, 41, 43, 43, 44, 45, 46, 51, 54, 55, 57, 59, 60, 61, 61, 63, 64, 67, 68, 68, 73, 73, 78, 81, 81, 87, 90, 90, 92, 93, 97, 105, 105, 107, 112, 116, 120, 123, 128, 136, 141, 142, 146, 151, 155, 162, 165, 176, 177, 180, 186, 187, 190, 190, 195, 203, 204, 212, 215, 217, 218, 225, 227, 228, 230, 237, 243, 244, 246, 628, 634, 656, 657, 659, 659, 667, 668, 673, 674, 679, 680, 682, 685, 712, 713, 842, 842, 847, 847, 850, 850, 1013, 1016, 1017, 1023, 1036, 1036, 1287, 1292, 1297, 1311, 1312, 1324, 1488, 1493, 1494, 1497, 1515, 1517], "q = (1/2, 1/2, 1/2)": [28, 29, 31, 35, 36, 38, 39, 41, 44, 45, 46, 47, 52, 54, 55, 57, 59, 60, 61, 61, 62, 65, 66, 69, 70, 72, 73, 79, 81, 82, 87, 90, 91, 91, 92, 97, 104, 105, 109, 110, 119, 119, 125, 126, 136, 136, 145, 147, 153, 153, 163, 164, 176, 177, 180, 186, 187, 188, 191, 196, 203, 204, 214, 214, 217, 218, 225, 227, 229, 229, 240, 241, 245, 245, 630, 632, 656, 657, 659, 659, 667, 669, 673, 674, 679, 680, 683, 684, 712, 713, 842, 842, 847, 847, 850, 850, 1013, 1014, 1020, 1022, 1035, 1037, 1288, 1289, 1303, 1304, 1316, 1322, 1489, 1490, 1495, 1497, 1516, 1516], "q = (1, 0, 0)": [31, 33, 35, 39, 40, 41, 42, 43, 46, 47, 48, 49, 50, 51, 55, 56, 58, 60, 60, 66, 67, 67, 68, 70, 70, 71, 71, 75, 76, 84, 84, 85, 92, 92, 95, 100, 105, 106, 108, 112, 121, 121, 123, 128, 138, 139, 141, 141, 145, 157, 157, 158, 176, 176, 183, 185, 186, 189, 194, 196, 204, 205, 211, 213, 217, 222, 228, 230, 230, 230, 236, 237, 245, 245, 628, 630, 656, 657, 659, 660, 668, 669, 673, 674, 679, 681, 682, 686, 711, 711, 842, 842, 847, 848, 849, 851, 1014, 1014, 1017, 1020, 1035, 1037, 1287, 1294, 1299, 1313, 1315, 1317, 1492, 1494, 1496, 1497, 1515, 1519], "q = (1, 0, 1/2)": [34, 34, 36, 36, 41, 41, 43, 43, 46, 46, 50, 50, 52, 52, 54, 54, 57, 57, 63, 63, 65, 65, 70, 70, 70, 70, 73, 73, 80, 80, 86, 86, 92, 92, 97, 97, 105, 105, 110, 110, 122, 122, 126, 126, 138, 138, 141, 141, 150, 150, 159, 159, 176, 176, 184, 184, 187, 187, 196, 196, 204, 204, 212, 212, 219, 219, 228, 228, 231, 231, 236, 236, 245, 245, 628, 628, 656, 656, 659, 659, 669, 669, 673, 673, 679, 679, 685, 685, 711, 711, 842, 842, 847, 847, 850, 850, 1014, 1014, 1019, 1019, 1036, 1036, 1289, 1289, 1308, 1308, 1315, 1315, 1492, 1492, 1497, 1497, 1517, 1517]}, "dispersion_cm-1": {"(ζ, 0, 0)": {"ζ = 0": [0, 0, 0, 29, 35, 36, 36, 38, 42, 45, 47, 49, 50, 52, 53, 54, 58, "…", 1493, 1494, 1500, 1511, 1515], "ζ = 1/2*": [20, 23, 33, 35, 37, 37, 39, 40, 44, 45, 47, 47, 51, 52, 56, "…", 1493, 1496, 1499, 1513, 1517], "ζ = 1": [31, 33, 35, 39, 40, 41, 42, 43, 46, 47, 49, 49, 50, 51, 55, "…", 1493, 1496, 1497, 1515, 1519]}, "(0, ζ, 0)": {"ζ = 0": [0, 0, 0, 29, 35, 36, 36, 38, 42, 45, 47, 49, 50, 52, 53, 54, 58, "…", 1493, 1494, 1500, 1511, 1515], "ζ = 1/2*": [23, 29, 33, 37, 37, 40, 40, 41, 43, 44, 44, 50, 51, 53, 54, "…", 1493, 1494, 1496, 1514, 1517], "ζ = 1": [31, 33, 35, 39, 40, 41, 42, 43, 46, 47, 49, 49, 50, 51, 55, "…", 1493, 1496, 1497, 1515, 1519]}, "(0, 0, ζ)": {"ζ = 0": [0, 0, 0, 29, 35, 36, 36, 38, 42, 45, 47, 49, 50, 52, 53, 54, 58, "…", 1493, 1494, 1500, 1511, 1515], "ζ = 1/4*": [9, 10, 18, 26, 31, 33, 38, 40, 42, 46, 47, 48, 50, 51, 55, "…", 1491, 1496, 1499, 1512, 1514], "ζ = 1/2": [18, 18, 21, 21, 33, 33, 37, 37, 42, 42, 48, 48, 51, 51, 55, 55, 57, 57, 64, 64, 66, 66, 68, 68, 76, 76, 77, 77, 84, 84, "…", 1301, 1301, 1315, 1315, 1489, 1489, 1498, 1498, 1513, 1513]}}, "density_of_states": {"bin_width_cm-1": 100, "percent_of_modes": [32, 21, 12, 0, 0, 0, 12, 2, 5, 0, 5, 0, 2, 3, 4, 2]}, "mean_frequency_cm-1": 418, "mean_frequency_by_element_cm-1": {"Cs": 59, "Pa": 122, "C": 952, "O": 430}, "debye_temperature_of_the_mean_frequency_K": 803, "widest_gap_cm-1": 381, "branch_groups": [{"branches": 52, "range_cm-1": [0, 167], "kinetic_energy_percent": {"Cs": 46, "O": 41}}, {"branches": 22, "range_cm-1": [175, 246], "kinetic_energy_percent": {"O": 87}}, {"branches": 2, "range_cm-1": [627, 639], "kinetic_energy_percent": {"O": 96}}, {"branches": 12, "range_cm-1": [656, 686], "kinetic_energy_percent": {"O": 91}}, {"branches": 2, "range_cm-1": [711, 714], "kinetic_energy_percent": {"O": 92}}, {"branches": 6, "range_cm-1": [841, 851], "kinetic_energy_percent": {"C": 79, "O": 21}}, {"branches": 4, "range_cm-1": [1011, 1024], "kinetic_energy_percent": {"O": 97}}, {"branches": 2, "range_cm-1": [1035, 1041], "kinetic_energy_percent": {"O": 98}}, {"branches": 6, "range_cm-1": [1287, 1324], "kinetic_energy_percent": {"C": 70, "O": 30}}, {"branches": 4, "range_cm-1": [1487, 1500], "kinetic_energy_percent": {"C": 68, "O": 32}}, {"branches": 2, "range_cm-1": [1511, 1519], "kinetic_energy_percent": {"C": 70, "O": 30}}], "zero_point_energy_meV_per_atom": 77.8, "vibrational_free_energy_meV_per_atom": {"50 K": 77, "100 K": 72, "200 K": 54, "298 K": 27, "600 K": -87, "1000 K": -291}, "vibrational_entropy_J_per_K_mol_atoms": {"50 K": 5.5, "100 K": 12.5, "200 K": 22.3, "298 K": 29.1, "600 K": 43.0, "1000 K": 54.6}, "isochoric_heat_capacity_J_per_K_mol_atoms": {"50 K": 7.7, "100 K": 12.4, "200 K": 15.8, "298 K": 17.9, "600 K": 21.7, "1000 K": 23.5}, "isochoric_specific_heat_at_298_K_J_per_g_K": 0.35, "mean_on_site_force_constant_N_per_m": {"Cs": 32, "Pa": 470, "C": 809, "O": 314}, "rms_displacement_along_one_axis_at_298_K_Å": {"Cs": 0.158, "Pa": 0.114, "C": 0.136, "O": 0.166}, "rms_displacement_along_one_axis_at_0_K_Å": {"Cs": 0.05, "Pa": 0.034, "C": 0.06, "O": 0.075}, "rms_displacement_by_axis_at_298_K_Å": {"Cs": {"a": 0.153, "b": 0.165, "c": 0.155}, "Pa": {"a": 0.12, "b": 0.11, "c": 0.111}, "C": {"a": 0.151, "b": 0.123, "c": 0.13}, "O": {"a": 0.186, "b": 0.147, "c": 0.158}}}, "structure": {"cell": {"a": 11.601, "b": 9.648, "c": 13.065, "beta": 93.9}, "sites": [["Cs", "8f", 0.1084, 0.1732, 0.041], ["Cs", "8f", 0.1857, 0.3319, 0.3469], ["Pa", "4e", 0, 0.6866, 0.25], ["C", "4e", 0, 0.9871, 0.25], ["C", "8f", 0.1161, 0.4614, 0.5938], ["O", "4e", 0, 0.1173, 0.25], ["O", "8f", 0.0375, 0.086, 0.6749], ["O", "8f", 0.0627, 0.4719, 0.1631], ["O", "8f", 0.0885, 0.3301, 0.5844], ["O", "8f", 0.1498, 0.315, 0.8198], ["O", "8f", 0.1908, 0.484, 0.0418]], "relaxed_in": "r²SCAN", "starting_structure": "a guess, made by putting other elements into another crystal's structure, and relaxing or resizing it with learned potentials"}, "ground_state": {"method": "r²SCAN", "program": "dft", "energy_above_hull_meV_per_atom": 0, "magnetic_order": "ferromagnetic", "kind_of_order_is_decided_in_this_method": false}, "notes_on_the_results": {"notes": ["With so small a gap the electrons are smeared by 0.15 eV, as a metal's are, which can put some of them across it.", "The band gap in r²SCAN is too small for Born charges, so the LO–TO splitting is left out near Γ, and the top of each band of modes may be too low. So may the highest frequency, and any gap between the bands may be too wide or not be real.", "The zone's boundary is listed only where a wave doubles the cell. The softest mode there has 55% of its kinetic energy on Cs, 24% on Pa and 17% on O, and moves the atoms mostly along a.", "The forces are those of its calculated ferromagnetic order at 0 K.", "The remaining notes are on the crystal's structure and ground state.", "The magnetic order is undecided, since the lowest states are too close to rank with confidence. The spins lie 7.5 Å or more apart and hardly couple, so they would be paramagnetic at all but the lowest temperatures."]}, "run_times": {"this_property": ["r²SCAN single point, 441 runs (spin-polarised): from 3.5 min (38 atoms, 64 k-points) to 3.6 h (76 atoms, 72 k-points) on 16 vCPUs, summing to 287 h.", "phonopy, phonon spectrum and thermal properties from given force constants (38 atoms): 3 s on 4 vCPUs (AMD EPYC).", "phonopy, phonon density of states from given force constants (38 atoms): 2 s on 4 vCPUs (AMD EPYC).", "phonopy, phonon dispersion from given force constants (38 atoms): 1 s on 4 vCPUs (AMD EPYC).", "Together these used 4584 vCPU-hours."]}}